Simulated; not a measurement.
{"series": "Paramagnetic pairs with Y on a site of Al in α-Al₂O₃, at the charge +1", "what_changes": "its partner (a small v is a vacancy)", "about": "These values are gathered from the members' own records, and the series may have further members that aren't given here. A pair of members is compared in the methods that have both. The methods disagree on it if two put it in opposite orders, each by more than any stated margin, and it's otherwise too close to tell if one is within that margin. Signs are counted likewise. A percentage is null where the mean size is within the margin. Agreement between methods doesn't show that they're right.", "quantities": [{"quantity": "the principal hyperfine coupling of ²⁷Al, for the shell and along the axis where it's largest in HSE06, in MHz", "methods_and_checks": ["These are calculated by DFT in VASP, in HSE06, a dielectric-dependent PBE0, r²SCAN and PBEsol, all at HSE06's static structure, with no spin–orbit coupling. Even in the hybrids, a small isotropic part can be off by tens of per cent or more for that reason, as each record's tests on radicals show. Each cell has one k-point. For the same spin density a coupling goes as 1/S. Against measured couplings, HSE06's median error in size was 7% for nuclei other than transition-metal guests' own, which passed our check, and 39% for those, which missed it: d³ and d⁵ ions were too small, and the d⁷ and d⁸ ions of Co, Ni and Cu too large."], "members": [{"member": "C_O, S = 1/2", "note": "perhaps not the lowest state", "HSE06": 51.8, "DD-PBE0": 52.5, "r²SCAN": 47.5, "PBEsol": 51.7}, {"member": "Ga_Al, S = 1/2", "HSE06": -21.5, "DD-PBE0": -22.8, "r²SCAN": -18.1, "PBEsol": -14.0}, {"member": "La_Al, S = 1/2", "HSE06": -15.5, "DD-PBE0": -16.6, "r²SCAN": -13.4, "PBEsol": -12.6}, {"member": "Mg_Al, S = 1", "HSE06": -13.7, "DD-PBE0": -14.2, "r²SCAN": -11.7, "PBEsol": -9.09}, {"member": "O_i, S = 1/2", "HSE06": -18.9, "DD-PBE0": -20.0, "r²SCAN": -17.1, "PBEsol": -13.1}, {"member": "Y_Al, S = 1/2", "HSE06": -17.2, "DD-PBE0": -18.2, "r²SCAN": -14.7, "PBEsol": -13.4}, {"member": "Zn_Al, S = 1", "HSE06": -13.6, "DD-PBE0": -14.1, "r²SCAN": -11.7, "PBEsol": -9.34}, {"member": "v_O, S = 1/2", "HSE06": 211.0, "DD-PBE0": 209.0, "r²SCAN": 217.0, "PBEsol": 219.0}], "agreement": {"margin": 1.0, "all methods": {"on_each_member's_sign": {"agree": 8, "disagree": 0}, "on_each_pair's_order": {"agree": 22, "disagree": 0, "too_close_to_tell": 6}}, "DD-PBE0 against HSE06": {"on_each_member's_sign": {"agree": 8, "disagree": 0}, "on_each_pair's_order": {"agree": 27, "disagree": 0, "too_close_to_tell": 1}, "mean_difference": -0.85, "mean_absolute_difference_as_percent_of_the_mean_size": 2.3, "mean_absolute_difference_in_changes_between_members_as_percent_of_their_mean_size": 1.2}, "r²SCAN against HSE06": {"on_each_member's_sign": {"agree": 8, "disagree": 0}, "on_each_pair's_order": {"agree": 26, "disagree": 0, "too_close_to_tell": 2}, "mean_difference": 1.92, "mean_absolute_difference_as_percent_of_the_mean_size": 6.6, "mean_absolute_difference_in_changes_between_members_as_percent_of_their_mean_size": 4.1}, "PBEsol against HSE06": {"on_each_member's_sign": {"agree": 8, "disagree": 0}, "on_each_pair's_order": {"agree": 22, "disagree": 0, "too_close_to_tell": 6}, "mean_difference": 4.6, "mean_absolute_difference_as_percent_of_the_mean_size": 10.2, "mean_absolute_difference_in_changes_between_members_as_percent_of_their_mean_size": 4.3}}}, {"quantity": "the principal hyperfine coupling of ¹⁷O, for the shell and along the axis where it's largest in HSE06, in MHz", "methods_and_checks": ["These are calculated by DFT in VASP, in HSE06, a dielectric-dependent PBE0, r²SCAN and PBEsol, all at HSE06's static structure, with no spin–orbit coupling. Even in the hybrids, a small isotropic part can be off by tens of per cent or more for that reason, as each record's tests on radicals show. Each cell has one k-point. For the same spin density a coupling goes as 1/S. Against measured couplings, HSE06's median error in size was 7% for nuclei other than transition-metal guests' own, which passed our check, and 39% for those, which missed it: d³ and d⁵ ions were too small, and the d⁷ and d⁸ ions of Co, Ni and Cu too large."], "members": [{"member": "C_O, S = 1/2", "note": "perhaps not the lowest state", "HSE06": -43.2, "DD-PBE0": -43.8, "r²SCAN": -47.4, "PBEsol": -41.1}, {"member": "Ga_Al, S = 1/2", "HSE06": -264.0, "DD-PBE0": -285.0, "r²SCAN": -267.0, "PBEsol": -176.0}, {"member": "La_Al, S = 1/2", "HSE06": -218.0, "DD-PBE0": -232.0, "r²SCAN": -214.0, "PBEsol": -156.0}, {"member": "Mg_Al, S = 1", "HSE06": -140.0, "DD-PBE0": -149.0, "r²SCAN": -142.0, "PBEsol": -92.6}, {"member": "O_i, S = 1/2", "HSE06": -226.0, "DD-PBE0": -243.0, "r²SCAN": -224.0, "PBEsol": -161.0}, {"member": "Y_Al, S = 1/2", "HSE06": -241.0, "DD-PBE0": -260.0, "r²SCAN": -240.0, "PBEsol": -163.0}, {"member": "Zn_Al, S = 1", "HSE06": -140.0, "DD-PBE0": -150.0, "r²SCAN": -140.0, "PBEsol": -92.3}, {"member": "v_O, S = 1/2", "HSE06": -50.5, "DD-PBE0": -51.2, "r²SCAN": -53.9, "PBEsol": -47.9}], "agreement": {"margin": 1.0, "all methods": {"on_each_member's_sign": {"agree": 8, "disagree": 0}, "on_each_pair's_order": {"agree": 27, "disagree": 0, "too_close_to_tell": 1}}, "DD-PBE0 against HSE06": {"on_each_member's_sign": {"agree": 8, "disagree": 0}, "on_each_pair's_order": {"agree": 27, "disagree": 0, "too_close_to_tell": 1}, "mean_difference": -11.4, "mean_absolute_difference_as_percent_of_the_mean_size": 6.9, "mean_absolute_difference_in_changes_between_members_as_percent_of_their_mean_size": 9.3}, "r²SCAN against HSE06": {"on_each_member's_sign": {"agree": 8, "disagree": 0}, "on_each_pair's_order": {"agree": 27, "disagree": 0, "too_close_to_tell": 1}, "mean_difference": -0.7, "mean_absolute_difference_as_percent_of_the_mean_size": 1.5, "mean_absolute_difference_in_changes_between_members_as_percent_of_their_mean_size": 3.5}, "PBEsol against HSE06": {"on_each_member's_sign": {"agree": 8, "disagree": 0}, "on_each_pair's_order": {"agree": 27, "disagree": 0, "too_close_to_tell": 1}, "mean_difference": 49.1, "mean_absolute_difference_as_percent_of_the_mean_size": 29.7, "mean_absolute_difference_in_changes_between_members_as_percent_of_their_mean_size": 36.9}}}]}